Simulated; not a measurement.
{"material": "Cmcm HfSi₂(010) on F-43m CdS(100)", "family": "metals on semiconductors and insulators", "design": {"substrate": "CdS F-43m", "film": "HfSi2", "fit": 1}, "method": "One abrupt interface between two stoichiometric slabs in vacuum, at 0 K, with the film strained to the substrate. Indices are on the axes of each space group's standard setting. Each crystal was relaxed beforehand in r²SCAN+rVV10 in VASP. The learned potential PET-MAD ranked its faces and endings, and with D3 chose the arrangement, and but for magnetic metals and some other magnets set the film's thinning and inner displacements and each slab's far face, which DFT holds as they are. r²SCAN+rVV10 in our DFT code (PAW, 480 eV, dipole correction) relaxed up to 6 Å on each side of the interface, and the same atoms of each slab alone, for up to three pairs of endings. The values are those of the pair with the highest work of separation less the cost of its two cuts, which is the potential's less what the bare slabs gain in DFT. Band edges are those of the unstrained bulk crystals in HSE06, plus any spin–orbit shift from r²SCAN in VASP, lined up by the atoms' potentials in each slab's middle, and followed to the interface along any field there.", "check_against_measurements": {"summary": "The barriers were compared with published measurements on 249 pairs, whatever face was measured and with a pair's two barriers related by its measured gap, and were 0.45 eV off for electrons and 0.53 for holes (root mean square), with the largest misses on wide gaps. Their differences between two substrates under one metal beat predicting none, though for electrons only narrowly without the gaps of over 5 eV, but those between two metals on one substrate didn't: they were 0.44 eV off against 0.38, though 70% of those measured at 0.2 eV or more had the right sign. The works were compared with those of 62 pairs, mostly from liquid drops on ceramics or glass and then raised by 28% (the median by which the solid metals' calculated surface energies exceed their liquids' measured surface tensions), and were 0.76 J/m² too high on average, most of all on nitrides, SiC and diamond, and their differences were worse than predicting none (1.04 against 0.54 J/m²). The dipole is unchecked. Where two metals' barriers were calculated to differ by 0.65 eV or more, the measured difference was typically a third of that, so a ranking of metals is the calculation's, and may not hold in real contacts. The 25 electron barriers that were calculated at 0.6 eV or less, with 1.5 eV or more for holes, were 0.5 eV too low on average. About a fifth of the library was added after this comparison: most of its magnets, ordered alloys and semimetals, every crystal of over 24 atoms, and those with Pr, Nd or a noble gas. Eleven electron barriers with those metals, seven of them Cr's, were then 0.77 eV off, or 0.43 without Cr on BN, which was 2.2 eV too low. Three more were stopped unfinished.", "properties": {"electron barrier": {"bar": "missed, with an error in a change of substrate of 0.63 eV, against a bar of 0.40 and 1.31 for predicting no change", "least_change_taken_as_resolved": "0.65 eV"}, "hole barrier": {"bar": "missed, with an error in a change of substrate of 0.80 eV, against a bar of 0.40 and 1.71 for predicting no change", "least_change_taken_as_resolved": "0.8 eV"}}, "failed": {"a barrier's change between two metals on one substrate": "an error of 0.44 eV, against a bar of 0.40 and 0.38 for predicting no change", "work of separation": "an error in a change of 1.04 J/m², against a bar of 0.45 and 0.54 for predicting no change"}}, "known_limit": "Against measurements of liquid metals on crystals with a gap, this method's works of separation did worse than predicting no change. They are those of ideal, clean faces, and can be many times the measured ones, above all on diamond, SiC and nitrides. Our DFT code often warns that a k-mesh, which is shifted off Γ, lacks the crystal's symmetry. For 107 bulk crystals with that warning, the HSE06 gaps were within 0.1 eV of VASP's. Its effect on the slabs is untested.", "warnings": ["Nothing tests how far the two crystals would react in time, or whether this interface could be grown. Other faces, endings or oxygen contents can give very different values."], "caution": "Some of these results are doubtful; see the notes after them.", "substrate": {"formula": "CdS", "space_group": "F-43m", "lattice_lengths_A": [5.862, 5.862, 5.862], "face": "(100)", "cells_in_the_ending": 2, "outer_planes_before_relaxing": "S, Cd₂ at 1.5 Å, S₂ at 2.9 Å", "on_the_relaxed_bare_face": "each element's outermost atom lies at a depth of 0.0 Å for S and 1.7 Å for Cd", "hse06_gap_eV": 2.11, "r2scan_rvv10_gap_without_spin_orbit_coupling_eV": 1.5, "spin_orbit_coupling_included": true, "bare_ionisation_energy_eV": 7.82, "bare_electron_affinity_eV": 5.71}, "film": {"formula": "HfSi2", "space_group": "Cmcm", "lattice_lengths_A": [3.649, 14.542, 3.638], "face": "(010)", "cells_in_the_ending": 1, "outer_planes_before_relaxing": "Hf, Si at 0.8 Å, Si at 2.3 Å", "on_the_relaxed_bare_face": "each element's outermost atom lies at a depth of 0.0 Å for Si and 1.0 Å for Hf", "note": "The lattice lengths are the unstrained crystal's, and the bare levels the strained film's.", "bare_work_function_eV": 4.03}, "fit": "5 cells of HfSi₂(010) on 4 of CdS(100), with [201] along [01-1], in 68.7 Å² and 124 atoms; the film is strained by +1.9% and +1.6% in the plane and −1.1% along its normal", "values": {"electron_barrier_eV": 0.85, "hole_barrier_eV": 1.26, "work_of_separation_J_per_m2": 2.1, "shortest_distance_across_A": 2.53, "interface_dipole_eV": -2.53}, "standard_errors": {"work_of_separation_J_per_m2": 0.23, "electron_barrier_eV": 0.26, "hole_barrier_eV": 0.26, "interface_dipole_eV": 1.07, "shortest_distance_across_A": 0.07}, "definitions": {"electron_barrier_eV": "The substrate's conduction edge less the Fermi level.", "hole_barrier_eV": "The Fermi level less the substrate's valence edge.", "work_of_separation_J_per_m2": "The energy to part the interface into two relaxed slabs, with the film still strained.", "shortest_distance_across_A": "The shortest distance between an atom of the substrate and one of the film.", "interface_dipole_eV": "How far joining raises the film's levels against the substrate's, from where a common vacuum level puts them.", "standard_errors": "Rough allowances for tied endings, a field in a slab, charge in r²SCAN's bands or a semimetal's gap on the k-mesh. They aren't statistical, and leave out the method's own error."}, "search": ["the learned potential PET-MAD, with D3's dispersion, relaxed 80 placings of 6 pairs of endings, and has a work of separation of 2.08 J/m² for this one", "CdS(100) is made neutral by a partly filled outer plane, and ends, before relaxing and in 2 cells of its face, in S, Cd₂ at 1.5 Å, S₂ at 2.9 Å", "HfSi₂ ends, before relaxing and in one cell of its face, in Hf, Si at 0.8 Å, Si at 2.3 Å"], "other_endings": ["in the same DFT with CdS ending in Cd, S₂ at 1.5 Å, Cd₂ at 2.9 Å, which ranks 0.16 J/m² behind: electron barrier 0.33 eV, hole barrier 1.78 eV, dipole −0.39 eV and work of separation 1.64 J/m², with a bare ionisation energy of 6.21 eV for CdS and Hf–S nearest across (its joined cell's furthest atom, of S, moved 2.16 Å; less sure, for a rearranged joined cell, a rearranged bare slab and the start of a reaction or of mixing)", "in the same DFT with HfSi₂ ending in Si, Hf at 0.8 Å, Si₂ at 2.9 Å, which ranks 0.36 J/m² behind: electron barrier 0.61 eV, hole barrier 1.50 eV, dipole −2.09 eV and work of separation 1.59 J/m², with a bare work function of 4.24 eV for HfSi₂ and Si–S nearest across (its joined cell's furthest atom, of Cd, moved 0.70 Å)", "another pair of endings ties with the first, in this ranking or in the potential's alone, so its values could have come first"], "bonding": "shortest distance across 2.53 Å (Hf–S, the film's atom first); contacts within 1.17 times their covalent radii and 0.7 Å of both atoms' shortest: Hf–S 5.8 per nm² at 2.53–2.54 Å, Si–Cd 2.9 per nm² at 2.71 Å, Hf–Cd 5.8 per nm² at 3.08–3.20 Å", "structure": {"cell_A": [[0.0, 8.29, 0.0], [-8.29, 0.0, 0.0], [0.0, 0.0, 50.4]], "symbols": "S Cd Cd S S Cd Cd S S Cd Cd S S Cd Cd S S Cd Cd S S Cd Cd S S Cd Cd S S Cd Cd S S Cd Cd S S Cd Cd S S Cd Cd S S Cd Cd S S Cd Cd S S Cd Cd S S Cd Cd S S Cd Cd S Si Si Hf Si Si Hf Si Si Hf Si Si Hf Si Si Hf Si Si Hf Si Si Hf Si Si Hf Si Si Hf Si Si Hf Si Si Hf Si Si Hf Si Si Hf Si Si Hf Si Si Hf Si Si Hf Si Si Hf Si Si Hf Si Si Hf Si Si Hf", "substrate_atoms": 64, "positions_from_the_learned_potential_A": [[-6.32, 4.14, 6.67], [-6.19, 2.54, 8.43], [-2.04, 1.6, 8.42], [-8.28, 2.07, 9.83], [-8.27, 6.22, 9.83], [-8.27, 8.29, 11.3], [-0.02, 4.15, 11.3], [-6.22, 4.15, 12.76], [-2.07, 4.15, 12.76], [-2.07, 6.22, 14.22], [-2.07, 2.07, 14.22], [-0.0, 2.07, 15.69], [-0.0, 6.22, 15.69], [-4.15, 4.15, 17.15], [0.0, 4.15, 17.15], [-6.22, 4.15, 18.62], [-2.07, 4.15, 18.62], [-6.22, 2.07, 20.08], [-2.07, 2.07, 20.08], [-0.0, 2.07, 21.55], [-0.0, 6.22, 21.55], [-4.15, 4.15, 23.02], [0.0, 4.15, 23.02], [-6.22, 4.15, 24.48], [-2.07, 4.15, 24.48], [-2.02, 6.2, 25.94], [-2.12, 2.09, 25.94], [-0.02, 1.82, 27.33], [-8.29, 6.16, 27.45], [-0.61, 8.18, 29.05], [-7.92, 3.91, 28.61], [-2.07, 4.17, 29.75], [-2.17, 8.28, 6.67], [-2.05, 6.68, 8.43], [-6.19, 5.75, 8.42], [-4.14, 6.21, 9.83], [-4.13, 2.08, 9.83], [-4.13, 4.14, 11.3], [-4.17, 0.0, 11.3], [-2.07, 0.0, 12.76], [-6.22, 0.0, 12.76], [-6.22, 2.07, 14.22], [-6.22, 6.22, 14.22], [-4.15, 6.22, 15.69], [-4.15, 2.07, 15.69], [0.0, 0.0, 17.15], [-4.15, 0.0, 17.15], [-2.07, 0.0, 18.62], [-6.22, 0.0, 18.62], [-2.07, 6.22, 20.08], [-6.22, 6.22, 20.08], [-4.15, 6.22, 21.55], [-4.15, 2.07, 21.55], [0.0, 0.0, 23.02], [-4.15, 0.0, 23.02], [-2.07, 0.0, 24.48], [-6.22, 0.0, 24.48], [-6.18, 2.03, 25.95], [-6.26, 6.26, 25.94], [-4.12, 6.46, 27.32], [-4.14, 2.12, 27.45], [-4.52, 4.38, 28.59], [-3.54, 0.1, 29.05], [-6.22, 0.01, 29.76], [-4.55, 4.98, 43.73], [-7.05, 5.81, 43.73], [-6.21, 4.15, 41.6], [-5.38, 6.64, 40.98], [-5.38, 2.5, 39.41], [-4.56, 4.98, 38.67], [-3.73, 3.33, 36.58], [-6.21, 4.15, 36.59], [-5.37, 2.48, 34.54], [-4.67, 4.94, 33.63], [-6.21, 4.16, 30.64], [-5.44, 6.65, 31.53], [-2.9, 1.66, 43.73], [-5.39, 2.5, 43.73], [-4.56, 0.84, 41.6], [-3.73, 3.32, 40.98], [-3.73, 7.47, 39.41], [-2.9, 1.67, 38.67], [-2.07, 0.01, 36.58], [-4.56, 0.83, 36.59], [-3.74, 7.45, 34.52], [-2.89, 1.67, 33.81], [-4.51, 0.92, 32.21], [-3.7, 3.4, 31.55], [-1.24, 6.64, 43.73], [-3.73, 7.47, 43.73], [-2.9, 5.81, 41.6], [-2.07, 0.01, 40.98], [-2.07, 4.16, 39.41], [-1.24, 6.64, 38.67], [-0.41, 4.98, 36.58], [-2.9, 5.81, 36.59], [-2.07, 4.15, 34.5], [-1.24, 6.64, 33.81], [-2.94, 5.86, 32.28], [-2.07, 0.01, 31.71], [-7.87, 3.32, 43.73], [-2.07, 4.16, 43.73], [-1.24, 2.49, 41.6], [-0.41, 4.98, 40.98], [-0.41, 0.84, 39.41], [-7.87, 3.33, 38.67], [-7.04, 1.67, 36.58], [-1.24, 2.49, 36.59], [-0.39, 0.86, 34.52], [-7.76, 3.37, 33.63], [-1.19, 2.45, 32.28], [-0.43, 4.9, 31.56], [-6.21, 0.01, 43.73], [-0.42, 0.84, 43.73], [-7.87, 7.47, 41.6], [-7.04, 1.67, 40.98], [-7.04, 5.81, 39.41], [-6.21, 0.01, 38.67], [-5.38, 6.64, 36.58], [-7.87, 7.47, 36.59], [-7.05, 5.83, 34.53], [-6.21, 0.01, 33.69], [-7.92, 7.4, 32.21], [-6.98, 1.67, 31.54]], "relaxed_positions_A": [[-6.32, 4.14, 6.67], [-6.19, 2.54, 8.43], [-2.04, 1.6, 8.42], [-8.28, 2.07, 9.83], [-8.27, 6.22, 9.83], [-8.27, 8.29, 11.3], [-0.02, 4.15, 11.3], [-6.22, 4.15, 12.76], [-2.07, 4.15, 12.76], [-2.07, 6.22, 14.22], [-2.07, 2.07, 14.22], [0.0, 2.07, 15.69], [0.0, 6.22, 15.69], [-4.15, 4.15, 17.15], [0.0, 4.15, 17.15], [-6.22, 4.15, 18.62], [-2.07, 4.15, 18.62], [-6.22, 2.07, 20.08], [-2.07, 2.07, 20.08], [0.0, 2.07, 21.55], [0.0, 6.22, 21.55], [-4.15, 4.15, 23.02], [0.0, 4.15, 23.02], [-6.22, 4.15, 24.48], [-2.07, 4.15, 24.48], [-2.04, 6.19, 25.94], [-2.1, 2.1, 25.94], [-0.02, 1.79, 27.35], [-8.28, 6.09, 27.44], [-0.59, 8.07, 29.03], [-7.95, 3.85, 28.67], [-2.07, 4.15, 29.75], [-2.17, 8.28, 6.67], [-2.05, 6.68, 8.43], [-6.19, 5.75, 8.42], [-4.14, 6.21, 9.83], [-4.13, 2.08, 9.83], [-4.13, 4.14, 11.3], [-4.17, 0.0, 11.3], [-2.07, 0.0, 12.76], [-6.22, 0.0, 12.76], [-6.22, 2.07, 14.22], [-6.22, 6.22, 14.22], [-4.15, 6.22, 15.69], [-4.15, 2.07, 15.69], [0.0, 0.0, 17.15], [-4.15, 0.0, 17.15], [-2.07, 0.0, 18.62], [-6.22, 0.0, 18.62], [-2.07, 6.22, 20.08], [-6.22, 6.22, 20.08], [-4.15, 6.22, 21.55], [-4.15, 2.07, 21.55], [0.0, 0.0, 23.02], [-4.15, 0.0, 23.02], [-2.07, 0.0, 24.48], [-6.22, 0.0, 24.48], [-6.19, 2.03, 25.95], [-6.24, 6.26, 25.95], [-4.13, 6.5, 27.34], [-4.15, 2.2, 27.44], [-4.49, 4.44, 28.67], [-3.55, 0.22, 29.03], [-6.22, 0.01, 29.69], [-4.56, 4.98, 43.75], [-7.05, 5.81, 43.75], [-6.22, 4.15, 41.62], [-5.39, 6.64, 40.99], [-5.39, 2.5, 39.43], [-4.56, 4.98, 38.69], [-3.73, 3.33, 36.6], [-6.21, 4.15, 36.61], [-5.36, 2.47, 34.54], [-4.7, 4.93, 33.59], [-6.21, 4.15, 30.74], [-5.45, 6.69, 31.49], [-2.9, 1.66, 43.75], [-5.39, 2.5, 43.75], [-4.56, 0.84, 41.62], [-3.73, 3.32, 40.99], [-3.73, 7.47, 39.43], [-2.9, 1.67, 38.69], [-2.07, 0.01, 36.6], [-4.56, 0.83, 36.61], [-3.77, 7.45, 34.52], [-2.88, 1.65, 33.82], [-4.52, 0.91, 32.24], [-3.66, 3.37, 31.57], [-1.24, 6.64, 43.75], [-3.73, 7.47, 43.75], [-2.9, 5.81, 41.62], [-2.07, 0.01, 40.99], [-2.07, 4.16, 39.43], [-1.24, 6.64, 38.69], [-0.41, 4.98, 36.6], [-2.9, 5.81, 36.61], [-2.07, 4.15, 34.5], [-1.25, 6.65, 33.82], [-2.97, 5.86, 32.28], [-2.07, 0.01, 31.73], [-7.87, 3.32, 43.75], [-2.08, 4.16, 43.75], [-1.24, 2.49, 41.62], [-0.41, 4.98, 40.99], [-0.41, 0.84, 39.43], [-7.87, 3.33, 38.69], [-7.04, 1.67, 36.6], [-1.24, 2.49, 36.61], [-0.37, 0.86, 34.53], [-7.73, 3.37, 33.59], [-1.17, 2.44, 32.28], [-0.47, 4.94, 31.57], [-6.21, 0.0, 43.75], [-0.42, 0.84, 43.75], [-7.87, 7.47, 41.62], [-7.04, 1.67, 40.99], [-7.04, 5.81, 39.43], [-6.22, 0.01, 38.69], [-5.39, 6.64, 36.6], [-7.87, 7.47, 36.61], [-7.07, 5.83, 34.54], [-6.21, 0.01, 33.7], [-7.91, 7.4, 32.24], [-6.97, 1.62, 31.49]], "largest_force_eV_per_A": 0.04}, "notes_on_the_results": {"warnings": ["CdS's bare levels, and so the dipole, are those of its partly filled plane, and may be far from a real surface's. So may the line-up, where the crystals hardly bond.", "The joined cell has rearranged, moving an atom of Si in HfSi₂ by 1.5 Å, and another search could end elsewhere.", "Alone, the slab of HfSi₂ has rearranged, moving an atom of Si by 1.6 Å, much as in the joined cell. Its bare levels are that slab's, and the work is measured against it."]}, "run_times": ["structure search with the learned potential PET-MAD and D3 (124 atoms): 325 s on 16 vCPUs (AMD EPYC).", "r²SCAN+rVV10 potentials and edges of a bulk crystal in our DFT code (2 atoms): 13 s on 16 vCPUs (Intel Xeon).", "HSE06 band edges of a bulk crystal in our DFT code (2 atoms): 7 s on 16 vCPUs (Intel Xeon).", "r²SCAN+rVV10 relaxation of a slab in our DFT code, 7 runs (60 to 124 atoms): 26 to 1,168 s each on 16 vCPUs (AMD EPYC, Intel Xeon).", "r²SCAN+rVV10 single point of a slab in our DFT code, 7 runs (60 to 124 atoms): 57 to 374 s each on 16 vCPUs (AMD EPYC, Intel Xeon)."]}